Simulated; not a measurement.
{"formula": "Bi7Ti4TaO21", "space_group": "C2", "property": "effective masses", "method": {"name": "r²SCAN without spin–orbit coupling or phonons, as the bare bands' conductivity masses, averaged over each edge's carriers at 300 K", "program": "The DFT code and BoltzTraP2 26.3.1"}, "notes": ["A carrier's mass is the harmonic mean over directions.", "The distance to the next band is the least at one k-point, among the states within 0.1 eV of the edge.", "Spin–orbit coupling on its heavy atoms can change the masses markedly.", "Values are capped at 50 mₑ. A heavier mass is only rough, and the interpolation's noise can make it far too light.", "Coordinates of k are in the reciprocal axes of the conventional cell.", "The remaining notes are on the crystal's structure and ground state.", "With spin–orbit coupling a gap in r²SCAN is usually too narrow, so it needn't be nearer the real one than the gap without."], "caution": "Some of these results are doubtful; see the notes after them.", "values": {"electron_mass_mₑ": 1.7, "electron_masses_by_direction_mₑ": {"along b": 1.0, "along c": 1.3, "normal to the bc plane": "over 50"}, "electron_density_of_states_mass_mₑ": 2.0, "effective_density_of_conduction_states_at_300_K_per_cm3": 7.2e+19, "conduction_bottom_at": "zone-boundary point k = (1, 0, 0)", "distance_to_the_next_conduction_band_eV": 0.0, "hole_mass_mₑ": 4.9, "hole_masses_by_direction_mₑ": {"along c": 3.0, "along b": 3.6, "normal to the bc plane": "over 50"}, "hole_density_of_states_mass_mₑ": 8.8, "effective_density_of_valence_states_at_300_K_per_cm3": 6.5e+20, "valence_top_at": "near k = (0.27, 0, −0.27)", "distance_to_the_next_valence_band_eV": 0.0}, "structure": {"cell": {"a": 58.664, "b": 5.464, "c": 5.41, "beta": 95.18}, "sites": [["Bi", "4c", 0.0375, 0, 0.037], ["Bi", "4c", 0.0375, 0.4999, 0.5365], ["Bi", "4c", 0.1199, 0.018, 0.1403], ["Bi", "4c", 0.1197, 0.5211, 0.5939], ["Bi", "4c", 0.1636, 0.021, 0.6825], ["Bi", "4c", 0.1635, 0.5167, 0.1361], ["Bi", "4c", 0.2498, 0.0033, 0.7419], ["Ti", "2a", 0, 0.4553, 0], ["Ti", "2b", 0, 0.9553, 0.5], ["Ti", "4c", 0.0725, 0.4498, 0.0695], ["Ti", "4c", 0.0724, 0.9497, 0.5726], ["Ti", "4c", 0.2119, 0.4516, 0.7147], ["Ta", "4c", 0.2125, 0.948, 0.2142], ["O", "4c", 0.0053, 0.1699, 0.2504], ["O", "4c", 0.0053, 0.67, 0.2599], ["O", "4c", 0.0331, 0.4053, 0.9616], ["O", "4c", 0.0331, 0.9054, 0.6032], ["O", "4c", 0.0624, 0.2025, 0.3346], ["O", "4c", 0.0624, 0.7024, 0.2877], ["O", "4c", 0.0699, 0.1388, 0.8632], ["O", "4c", 0.0699, 0.6388, 0.7737], ["O", "4c", 0.1021, 0.4432, 0.1576], ["O", "4c", 0.1021, 0.9409, 0.5425], ["O", "4c", 0.1417, 0.2429, 0.8997], ["O", "4c", 0.1417, 0.2438, 0.3997], ["O", "4c", 0.1417, 0.7427, 0.8776], ["O", "4c", 0.1416, 0.744, 0.3779], ["O", "4c", 0.1812, 0.9424, 0.1192], ["O", "4c", 0.1821, 0.4369, 0.7471], ["O", "4c", 0.2133, 0.1368, 0.5151], ["O", "4c", 0.2131, 0.6344, 0.4169], ["O", "4c", 0.2217, 0.2109, 1.0027], ["O", "4c", 0.2214, 0.7101, 0.9425], ["O", "4c", 0.2495, 0.9089, 0.3241]], "relaxed_in": "r²SCAN", "starting_structure": "a guess, made by putting other elements into another crystal's structure, and relaxing or resizing it with learned potentials"}, "ground_state": {"method": "r²SCAN", "program": "dft", "energy_above_hull_meV_per_atom": 0, "magnetic_order": "none"}, "notes_on_the_results": {"notes": ["Electrons, whose edge lies at the zone-boundary point k = (1, 0, 0): 1.01 mₑ along b, 1.29 along c and 5800 normal to the bc plane, with a harmonic mean of 1.70. Their density-of-states mass, with all bands and valleys, is 2.02 mₑ. At the edge's own wavevector, the next band lies 0.01 eV higher. Among the states within 0.1 eV of the edge, that vertical distance falls to zero.", "Holes, whose edge lies at a point near k = (0.27, 0, −0.27): 2.99 mₑ along c, 3.57 along b and over 810 normal to the bc plane, with a harmonic mean of 4.88. Their density-of-states mass, with all bands and valleys, is 8.75 mₑ. At the edge's own wavevector, the next band lies 0.06 eV lower. Among the states within 0.1 eV of the edge, that vertical distance falls to zero.", "HSE06 puts the valence top at zone-boundary point k = (0.5, 0.5, −0.5), so the holes' masses may differ from these.", "With spin–orbit coupling the conduction bottom is at Γ, so the electrons' masses may differ from these.", "The remaining notes are on the crystal's structure and ground state.", "The ground state's band edges weren't searched for again with spin–orbit coupling, so its gap with that may be too wide.", "Without spin–orbit coupling, a wide gap in r²SCAN of an oxide of Bi is typically within about 10% of the measured edge of absorption."], "on_the_method": {"known_error": "We have no test on bands as narrow as its holes', whose masses depend strongly on the functional, and whose real carriers often hop as small polarons."}}, "run_times": {"this_property": ["r²SCAN single point with band energies, 6 runs (66 atoms, 25 k-points): from 23 s (bands at 1 k-point) to 19 min (bands at 256 k-points) on 16 vCPUs, summing to 39 min.", "BoltzTraP2, band interpolation and Boltzmann transport (66 atoms, 15 bands, 438 irreducible k-points): 10 s on 4 vCPUs (AMD EPYC).", "Together these used 10 vCPU-hours."]}}